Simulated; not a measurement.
{"formula": "Cm6TeO12", "space_group": "R-3", "property": "Bader charges", "method": {"name": "r²SCAN, with Bader's analysis of the density", "program": "our DFT code", "known_error": "In our tests on over 100 crystals, our DFT code's and VASP's mean charges of an element differed by 0.01 e in the median, and by about 0.3 e at most, in perchlorates, where our DFT code's match a calculation with all the electrons."}, "notes": ["A Bader charge is not an oxidation state: in a salt it's usually smaller, and in an alloy it also counts how the atoms share the space.", "Our own script averages the atoms' charges, and gives any maximum of the density on a bond between two like atoms of a non-metal or metalloid to those atoms.", "The values leave out spin–orbit coupling.", "The remaining notes are on the crystal's structure and ground state.", "Nearly all the compounds of Cm from which the hull is built are copies of like elements' compounds, so a missing competing phase is likelier than usual.", "The gap in r²SCAN is typically 20 to 30% too narrow, by our tests.", "With spin–orbit coupling a gap in r²SCAN is usually too narrow, so it needn't be nearer the real one than the gap without.", "r²SCAN can choose the wrong magnetic order, or give one to a crystal that really has none."], "caution": "The crystal's structure or ground state is in some doubt; see the notes after the results.", "values": {"mean_charges_e": {"Cm": 2.11, "Te": 3.34, "O": -1.33}, "mean_basin_volumes_Å3": {"Cm": 17.5, "Te": 9.0, "O": 14.2}}, "structure": {"cell": {"a": 10.102, "c": 9.637}, "sites": [["Cm", "18f", 0.0456, 0.2554, 0.6456], ["Te", "3a", 0, 0, 0], ["O", "18f", 0.0364, 0.225, 0.4029], ["O", "18f", 0.0404, 0.1801, 0.8909]], "relaxed_in": "r²SCAN", "starting_structure": "a guess, made by putting other elements into another crystal's structure, with its cell estimated from like compounds, by learned potentials and a fit to DFT's volumes"}, "ground_state": {"method": "r²SCAN", "program": "our DFT code", "energy_above_hull_meV_per_atom": 0, "magnetic_order": "antiferromagnetic"}, "notes_on_the_results": {"notes": ["The remaining notes are on the crystal's structure and ground state.", "The ground state's band edges weren't searched for again with spin–orbit coupling, so its gap with that may be too wide."]}, "run_times": {"this_property": ["Our DFT code, r²SCAN single point with Bader charges (38 atoms, 72 k-points, spin-polarised): 2.1 min on 16 vCPUs (AMD EPYC)."]}}